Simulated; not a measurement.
{"formula": "Ra3TiS5", "space_group": "I4/mcm", "property": "band gap", "method": {"name": "HSE06, without phonons or spin–orbit coupling, but for the values that name the coupling", "program": "dft", "known_error": "In our tests on 150 semiconductors to which it gave 1 to 4 eV, HSE06 missed the measured gap by 0.3 eV on average, and was up to about 1 eV too narrow in ionic ones."}, "notes": ["The change that spin–orbit coupling makes to the gap is from HSE06 made self-consistent with it.", "Coordinates of k are in the reciprocal axes of the conventional cell.", "The remaining notes are on the crystal's structure and ground state.", "Nearly all the compounds of Ra from which the hull is built are copies of like elements' compounds, so a missing competing phase is likelier than usual."], "structure": {"cell": {"a": 8.66, "c": 14.039}, "sites": [["Ra", "4a", 0, 0, 0.25], ["Ra", "8h", 0.1625, 0.6625, 0], ["Ti", "4b", 0, 0.5, 0.25], ["S", "4c", 0, 0, 0], ["S", "16l", 0.1463, 0.6463, 0.3458]], "relaxed_in": "r²SCAN+rVV10", "starting_structure": "a guess, made by putting other elements into another crystal's structure, with its cell estimated from like compounds, by learned potentials and a fit to DFT's volumes"}, "values": {"band_gap_eV": 2.43, "gap_type": "direct", "valence_top_at": "zone-boundary point k = (0, 0, 1)", "conduction_bottom_at": "zone-boundary point k = (0, 0, 1)", "least_direct_gap_eV": 2.43, "band_gap_with_spin_orbit_eV": 2.44, "least_direct_gap_with_spin_orbit_eV": 2.44}, "ground_state": {"method": "r²SCAN+rVV10", "program": "dft", "energy_above_hull_meV_per_atom": 0, "band_gap_eV": 1.87, "band_gap_with_spin_orbit_eV": 1.87, "magnetic_order": "none"}, "run_times": {"this_property": ["HSE06 single point with band energies (18 atoms, 16 k-points, bands at 4 k-points): 21 s on 32 vCPUs (Intel Xeon).", "HSE06 single point (18 atoms, 2×2×2 k-mesh): 9 s on 16 vCPUs (AMD EPYC).", "HSE06+SOC single point (18 atoms, 2×2×2 k-mesh): 5.4 min on 32 vCPUs (Intel Xeon).", "Together these used 3.1 vCPU-hours."]}}